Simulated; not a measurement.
{"property": "how strain changes a point defect's energies", "host": "cuprite Cu2O", "formula": "Cu2O", "defect": "Cl on a site of O paired with Mg on a site of Cu", "symbol": "Cl_O–Mg_Cu", "method": "Plane-wave PAW DFT, in a supercell of 120 sites with one k-point away from Γ, Gaussian smearing of 0.01 eV and no symmetry, at 0 K and without vibrations, dispersion or spin–orbit coupling. Each charge starts from its own lowest site, structure and spin, which a search of many sites, rebonded shapes and random moves had found in r²SCAN and HSE06, without strain and with an older build. HSE06 relaxed the atoms to 0.005 eV/Å without strain, and to 0.01 at each strain of the series. DD-r²SCAN and r²SCAN each moved the atoms again, without strain. Each method has its own lattice and elastic constants, and its cutoff's middle is 510 eV in HSE06, 570 eV in DD-r²SCAN and 570 eV in r²SCAN. DD-r²SCAN is a dielectric-dependent global hybrid on r²SCAN, whose 12.1% of exact exchange is the inverse of r²SCAN's optical permittivity. Each relaxed cell was searched for lower electronic states, with an open shell's net spin held. A strained one starts from the unstrained structure and magnetic order, so another form may come lower under strain. Dipoles come from the stress less the perfect supercell's, averaged over the defect's own symmetry. Charged formation energies have Kumagai and Oba's correction, with r²SCAN's static permittivity and its slope in the strain. Their dipoles take the band edge's own slope, in place of the program's estimated offset.", "known_error": "Against measurements, and as a share of their mean size, HSE06 missed the volumes of 12 dopants in Si, Ge, GaAs and diamond by 20% on average, the pressure shifts of 16 levels in Si, Ge, GaAs and InP by 19%, and the traceless dipoles of 6 defects in Si and diamond by 26%, with every clear sign right. Most of those levels' shifts are largely the band's own. No other host was checked, and so no oxide or nitride.", "definitions": "Strain and stress are positive in tension. The conventional cell's a lies along x and its b in the plane of x and y, and tensors are listed as xx, yy, zz, yz, xz and xy. The elastic dipole is minus the formation energy's slope in the strain, with the atoms' chemical potentials fixed. The relaxation volume is that energy's slope in the pressure, where 1 Å³ is 6.24 meV/GPa. It's the crystal's change of volume at a fixed number of sites. An atom's listed neighbours are only its nearest, and may leave out bonds that are over about a tenth longer. A charged defect's values depend on where its electrons go, and have the Fermi level tied to the valence band's top unless they name the conduction band. Where a strain splits either edge, dipoles and slopes take its mean, while the series takes the highest valence state and the lowest conduction one. Under biaxial strain the crystal is a film on the named plane with a free face, and under uniaxial stress a bar along the named direction with free sides, both by linear elasticity. Planes or directions that are alike in HSE06 are listed apart where another method tells them apart. They may be alike only by chance. Otherwise that method's state has less symmetry, or a slight distortion was averaged away in HSE06, and then which of them is singled out is arbitrary. Slopes are for the printed orientation under each equivalent plane or direction. The series takes at each sign the one that lowers the energy most, as if the defect could turn. The values hold only for the printed form and its copies under the host's symmetry. Any form on an unlike site or along an unlike bond wasn't strained, though it can lie close in energy and have slopes of the other sign.", "notes": ["By the search it can also take the charge 0, +1 and +2, at which it wasn't strained.", "All the methods share a supercell and k-point that needn't have the host's symmetry. Where an unpaired electron has nearly equal orbitals to choose from, that can pick one or turn the dipole."], "host_crystal": {"space_group": "Pn-3m", "a_b_c_Å": {"HSE06": [4.282, 4.282, 4.282], "DD-r²SCAN": [4.249, 4.249, 4.249], "r²SCAN": [4.247, 4.247, 4.247]}, "volume_per_atom_Å3": {"HSE06": 13.08, "DD-r²SCAN": 12.78, "r²SCAN": 12.77}, "bulk_modulus_GPa": {"HSE06": 114, "DD-r²SCAN": 126, "r²SCAN": 128}, "elastic_constants_in_HSE06_GPa": {"C11": 127, "C12": 108, "C44": 13}, "band_gap_eV": {"HSE06": 1.97, "DD-r²SCAN": 1.83, "r²SCAN": 0.79}, "gap_under_pressure_meV_per_GPa": {"HSE06": 23.9, "DD-r²SCAN": 20.7, "r²SCAN": 18.2}, "dipole_to_add_per_unit_charge_for_the_conduction_band_in_HSE06_eV": [2.7, 2.7, 2.7, 0.0, 0.0, 0.0]}, "states": [{"charge": -1, "net_spin_μB": 1, "structure_in_HSE06": {"point_group_within_0.04_Å": "1", "in_words": "One Mg lies between the sites, with 3 O at 1.91 to 2.06 Å, 1 Cl at 2.40 Å and 2 Cu at 2.62 to 2.75 Å. One Cl lies between the sites, with 1 Cu at 2.29 Å, 1 Mg at 2.40 Å and 1 Cu at 2.50 Å. One Cu lies between the sites, with 1 O at 1.97 Å, 4 Cu at 2.39 to 2.63 Å, 1 Mg at 2.75 Å and 1 Cu at 2.80 Å. A site of Cu, which in the perfect crystal has 2 neighbours at a mean 1.85 Å, is empty, with 1 O at 1.87 Å from its middle. A site of Cu, which in the perfect crystal has 2 neighbours at a mean 1.85 Å, is empty, with 1 O at 1.92 Å from its middle. A site of Cu, which in the perfect crystal has 2 neighbours at a mean 1.85 Å, is empty, with 1 O at 1.66 Å from its middle. In all, the count of empty sites is 5, and that of guests and atoms off their own sites 6. The host's other largest moves are Cu by 0.68 Å, Cu by 0.67 Å, Cu by 0.58 Å and O by 0.48 Å. The largest moments, in μB, are 0.30 on Cu.", "nearest_atoms_Å": ["Cu 1.78 -0.69 1.35", "Cu -0.32 2.19 0.41", "O 0.27 0.26 0.52", "Mg 0.98 -0.12 -1.22", "Cu -1.43 -0.44 0.88", "Cl -1.23 0.39 -2.02", "Cu 0.15 -2.60 0.99", "O -3.00 -1.32 1.46", "Cu 0.00 -0.91 2.94", "O 2.84 0.72 -0.94", "O 1.21 -1.42 -2.68", "Cu 1.87 -2.63 2.77", "Cu -2.09 2.39 -1.33", "Cu -2.28 -0.51 -4.10", "Cu -2.06 4.00 0.52", "Cu 2.12 2.13 -1.94", "Cu 4.10 -0.39 2.54", "Cu 2.08 1.80 2.60"]}, "Bader_charges_and_volumes_in_HSE06": "Mg +1.72 e and 5.2 Å³; Cl -0.75 e and 22.2 Å³; Cu +0.25 e and 14.5 Å³; the perfect host's Cu +0.58 e and 14.2 Å³; the perfect host's O -1.16 e and 10.9 Å³", "elastic_dipole_eV": {"HSE06": [-6.5, -1.1, 0.5, -1.9, 0.0, -1.2], "DD-r²SCAN": [-9.3, -4.5, -2.6, -0.9, 0.5, -0.9], "r²SCAN": [-10.7, -6.5, -4.1, 0.0, 0.9, -0.7]}, "relaxation_volume_Å3": {"HSE06": -3.3, "DD-r²SCAN": -6.9, "r²SCAN": -8.9}, "relaxation_volume_with_the_Fermi_level_at_the_conduction_band_Å3": {"HSE06": -7.1, "DD-r²SCAN": -10.3, "r²SCAN": -11.8}, "slopes_of_the_formation_energy": {"meV_per_%_of_biaxial_strain": {"(0 0 1)": {"HSE06": 83, "DD-r²SCAN": 92, "r²SCAN": 100}, "(0 1 0)": {"HSE06": 42, "DD-r²SCAN": 41, "r²SCAN": 35}, "(1 0 0)": {"HSE06": -104, "DD-r²SCAN": -91, "r²SCAN": -81}}, "meV_per_%_of_strain_under_uniaxial_stress": {"[1 1 0]": {"HSE06": 44, "DD-r²SCAN": 39, "r²SCAN": 32}, "[1 0 1]": {"HSE06": 14, "DD-r²SCAN": 4, "r²SCAN": -7}, "[1 0 -1]": {"HSE06": 14, "DD-r²SCAN": 19, "r²SCAN": 22}, "[1 -1 0]": {"HSE06": 12, "DD-r²SCAN": 13, "r²SCAN": 9}, "[0 1 1]": {"HSE06": -10, "DD-r²SCAN": -14, "r²SCAN": -17}, "[0 1 -1]": {"HSE06": -60, "DD-r²SCAN": -38, "r²SCAN": -17}}}}], "agreement_of_the_methods": "Each of the defect's volumes and slopes has 3 methods. Of the 11 that aren't close to zero, they differ on the sign of 1 (the uniaxial slope for the charge -1 on [1 0 1]), and their range is a median 34% of the largest size.", "series_in_HSE06": {"hydrostatic_pressure": {"volume_change_%": [-1.5, 0.0, 1.5], "pressure_GPa": [1.77, 0.0, -1.64], "band_gap_eV": [2.007, 1.966, 1.925], "charge_-1": {"change_in_formation_energy_meV": [-54, 0, 17], "mean_distance_from_Mg_to_its_3_nearest_O_Å": [1.976, 1.983, 1.993], "mean_distance_from_Cl_to_its_2_nearest_Cu_Å": [2.392, 2.395, 2.398]}}, "biaxial_strain_on_(0 0 1)_unless_another_is_named": {"strain_%": [-2.0, -1.0, 0.0, 1.0, 2.0], "stress_GPa": [-1.04, -0.52, 0.0, 0.51, 1.02], "volume_change_per_unit_strain": 0.3, "band_gap_eV": [1.921, 1.945, 1.966, 1.904, 1.847], "rise_of_the_valence_top_beyond_its_mean_slope_meV": [54, 27, 0, 51, 96], "charge_-1": {"plane": ["(0 0 1)", "(0 0 1)", null, "(1 0 0)", "(1 0 0)"], "change_in_formation_energy_meV": [-213, -108, 0, -157, -312], "mean_distance_from_Mg_to_its_3_nearest_O_Å": [1.974, 1.978, 1.983, 1.982, 1.981], "mean_distance_from_Cl_to_its_2_nearest_Cu_Å": [2.396, 2.395, 2.395, 2.394, 2.394]}}, "uniaxial_stress_along_[1 1 0]_unless_another_is_named": {"strain_%": [-1.0, 0.0, 1.0], "stress_GPa": [-0.35, 0.0, 0.35], "volume_change_per_unit_strain": 0.1, "band_gap_eV": [1.945, 1.966, 1.945], "rise_of_the_valence_top_beyond_its_mean_slope_meV": [23, 0, 17], "charge_-1": {"direction": ["[1 1 0]", null, "[0 1 -1]"], "change_in_formation_energy_meV": [-66, 0, -77], "mean_distance_from_Mg_to_its_3_nearest_O_Å": [1.978, 1.983, 1.978], "mean_distance_from_Cl_to_its_2_nearest_Cu_Å": [2.396, 2.395, 2.39]}}}, "run_times": ["HSE06 relaxation and search for lower states of the perfect supercell, in the DFT code (120 atoms): 37 s on one H200.", "HSE06 relaxation and search for lower states, in the DFT code (120 atoms): 43 s on one H100.", "HSE06 relaxations and searches for lower states under strain of the perfect supercell, in the DFT code, 4 runs (120 atoms): 63 to 123 s each on one H200.", "HSE06 relaxations and searches for lower states under strain of the perfect supercell, in the DFT code (120 atoms): 4,237 s on 16 vCPUs (Intel Xeon).", "HSE06 relaxations and searches for lower states under strain, in the DFT code (120 atoms): 250 s on one H100.", "DD-r²SCAN relaxation and search for lower states of the perfect supercell, in the DFT code (120 atoms): 50 s on one H100.", "DD-r²SCAN relaxation and search for lower states, in the DFT code (120 atoms): 46 s on one H100.", "r²SCAN relaxation and search for lower states of the perfect supercell, in the DFT code (120 atoms): 319 s on 8 vCPUs (AMD EPYC).", "r²SCAN relaxation and search for lower states, in the DFT code (120 atoms): 635 s on 8 vCPUs (AMD EPYC 9755)."]}